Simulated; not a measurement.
{"formula": "FrAcMnSe3", "space_group": "Cmcm", "property": "altermagnetism and spin splitting", "method": {"name": "r²SCAN+rVV10", "program": "dft", "known_error": "Its classing of a given order agreed with a second analysis for all 137 antiferromagnets in our tests, so it is as sure as the calculated order and structure."}, "notes": ["In the calculated order, spins are opposed in all of the Mn–Mn pairs at 4.48 Å and in none at 6.13 Å. The real crystal's pattern can be another.", "The values leave out spin–orbit coupling.", "The remaining notes are on the crystal's structure and ground state.", "Nearly all the compounds of Fr from which the hull is built are copies of like elements' compounds, so a missing competing phase is likelier than usual.", "Without a U, the gap in r²SCAN+rVV10 of a compound with moments on an open d shell can be several times too narrow.", "r²SCAN+rVV10 can choose the wrong magnetic order, or give one to a crystal that really has none."], "structure": {"cell": {"a": 4.48, "b": 15.821, "c": 11.979}, "sites": [["Fr", "4c", 0, 0.2614, 0.25], ["Mn", "4c", 0, 0.5413, 0.25], ["Ac", "4a", 0, 0, 0], ["Se", "4c", 0, 0.9516, 0.25], ["Se", "8f", 0, 0.3763, 0.5719]], "relaxed_in": "r²SCAN+rVV10", "starting_structure": "a guess, made by putting other elements into another crystal's structure, with its cell estimated from like compounds, by learned potentials and a fit to DFT's volumes"}, "values": {"is_altermagnet": false, "largest_spin_moment_within_a_sphere_μB": 4.21}, "ground_state": {"method": "r²SCAN+rVV10", "program": "dft", "energy_above_hull_meV_per_atom": 41, "magnetic_order": "antiferromagnetic"}, "notes_on_the_results": {"notes": ["It isn't an altermagnet, since a translation takes one spin's atoms to the other's, which makes the two spins' bands the same at every k-point. None of the orders that were searched is one."]}}